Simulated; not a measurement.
{"property": "nucleation of a metal on a surface: a small cluster, flat against heaped", "metal": "W", "atoms": 4, "substrate": "Si(111), with one CH₃ on each top Si atom", "series": ["W clusters on Si(111), with one CH₃ on each top Si atom, by the number of atoms", "Clusters of 4 atoms on Si(111), with one CH₃ on each top Si atom, by the metal", "Clusters of 4 W atoms, by the substrate"], "slab": "The slab was cut from the bulk crystal, with 3 bilayers and an H-capped back. The lowest bilayer and its H are held. Its cell has 99 atoms. A cluster on top may be only metastable, and bindings can't be compared between metals here.", "method": "Plane-wave PAW DFT, with a dipole correction, a 2×2 k-mesh and 0.03 eV of Gaussian smearing, from which the energies are extrapolated to none. r²SCAN+rVV10 (cutoff 510 eV) chose the structures. PBEsol (510 eV) and rev-vdW-DF2 (510 eV) relaxed those again wherever they give a value, with no wider search. All are on r²SCAN+rVV10's lattice. HSE06+D3(BJ) (510 eV) gives single points on r²SCAN+rVV10's structures. In the DFT code each final energy had a search for lower electronic states with collinear spins, which doesn't try every magnetic order. There is no spin–orbit, zero-point or thermal term, and no vibrations were calculated. The free atom is in each method's lowest state, which needn't be the real atom's.", "search": "The learned potentials PET-MAD-S v1.6.0 and PET-OMat-S v1.0.0 (with D3) and a third one relaxed 470 random, grown and altered starts, and any that split or came within 4.3 Å of its periodic image was dropped. r²SCAN+rVV10 at 450 eV on a 1×1 k-mesh shifted off Γ began to relax 18 of their low structures, and went on with 9, of which 5 had the full settings. A potential also chose some of the relaxations' steps, but every structure here ends on DFT's own forces (at most 0.06 eV/Å, or 0.08 in the other relaxed methods).", "definitions": "A cluster is heaped if an atom sits on top of others, or stands over 1.2 Å above one and clearly further from the slab, so an upright one counts. Any other is called flat, and can be tilted, puckered or even three-dimensional. Either may be a saddle. One under which a bond of the slab has parted counts apart, as reacted. Reactions, alloying and defects weren't searched for. But for their difference, the energies are of the lower of flat and heaped, and a positive binding is a gain.", "known_errors": "This method missed our own marks against measurements. In r²SCAN+rVV10, dimers' binding on metals had a median error of 47% (0.09 eV; always guessing the measured median gives 34%), too strong in 6 of 14, with the right sign in 10 of 11 changes over 0.1 eV. Lone atoms' binding, nearly all on metals, had a median error of 26% (0.53 eV; always guessing the measured median gives 15%), too strong in 21 of 26, with the right sign in 48 of 62 changes over 0.1 eV. Whether the flat cluster of six is the lower gave the observed wetting in 50 of 59 pairs, and wrongly said 'wets' in 9 and 'does not wet' in 0, while guessing that metals alone are wetted gets 50. No nitride, silica or passivated face was among these. A search of twice the effort from another seed, on 25 random pairs of this sort, ended over 0.1 eV lower for 8 of 129 structures and as much higher for 1 (by at most 1.2 eV, or 11% of that one's binding against free atoms). It found 6 forms that the first hadn't, and missed 3. With a denser mesh (and a metal one layer thicker) or a wider sheet, the binding per atom of 12 clusters of four against free atoms moved by at most 0.09 eV (2%). Heaped less flat moved by at most 0.11 eV (10% of its mean size), but for one case whose new search missed the lowest heap, by 2.0 eV.", "doubts": ["Some of these results are doubtful; see the notes after them."], "reacted_over_the_lowest_intact_in_r²SCAN+rVV10_eV": -4.34, "structures_in_r²SCAN+rVV10": {"surface_cell_ang": [[11.53, 0.0], [-5.77, 9.99]], "flat": {"shape": "planar", "raised_atoms": 0, "distances_between_neighbours_ang": [2.29, 2.29, 2.3, 2.3, 2.75], "each_atom's_nearest_in_the_slab_ang": ["H 2.96, H 3.37, H 3.38", "H 2.48, H 2.57, C 2.82", "H 2.34, C 2.79", "H 2.94, H 3.33"], "heights_over_the_clean_slab's_highest_atom_but_H_ang": [3.21, 2.74, 2.7, 3.27], "largest_move_of_a_slab_atom_but_H_ang": 0.11, "bader_charge_e": 0.12, "atoms'_Hirshfeld_moments_muB": [1.0, -1.0, -1.0, 1.0], "moment_of_the_cell_muB": 0.0, "highest_filled_and_lowest_empty_level_on_the_mesh_from_the_vacuum_eV": [-3.99, -3.67], "binding_within_the_cluster_lifted_off_and_frozen_eV": 13.08, "binding_of_that_frozen_cluster_to_the_slab_eV": 0.89, "distance_to_its_periodic_image_ang": 8.6, "atoms_from_its_middle_ang": ["W -1.54 -0.87 0.23", "W 0.69 -1.20 -0.24", "W -0.67 1.19 -0.28", "W 1.53 0.87 0.29"], "nearest_slab_atoms_ang": ["H -0.33 0.98 -2.58", "H 1.42 -0.82 -2.58", "H -0.02 -1.90 -2.61", "H -2.02 1.62 -2.64", "C -0.99 1.77 -2.99", "C 1.01 -1.76 -2.98", "H -0.62 2.74 -2.68", "H 1.94 1.48 -2.56", "H -2.48 -0.78 -2.57", "H 1.63 -2.60 -2.67", "H -2.32 -2.53 -2.60"]}, "heaped": {"shape": "three-dimensional", "raised_atoms": 2, "distances_between_neighbours_ang": [2.35, 2.35, 2.35, 2.36, 2.48, 2.54], "each_atom's_nearest_in_the_slab_ang": ["H 2.40, H 2.50, C 2.71", "H 3.93", "H 3.86", "H 2.24, C 2.66"], "heights_over_the_clean_slab's_highest_atom_but_H_ang": [2.58, 4.09, 4.11, 2.53], "largest_move_of_a_slab_atom_but_H_ang": 0.07, "bader_charge_e": 0.11, "atoms'_Hirshfeld_moments_muB": [0.0, 0.0, 0.0, 0.0], "moment_of_the_cell_muB": 0.0, "highest_filled_and_lowest_empty_level_on_the_mesh_from_the_vacuum_eV": [-3.87, -3.59], "binding_within_the_cluster_lifted_off_and_frozen_eV": 13.27, "binding_of_that_frozen_cluster_to_the_slab_eV": 1.04, "distance_to_its_periodic_image_ang": 9.0, "atoms_from_its_middle_ang": ["W 0.64 1.11 -0.75", "W 1.07 -0.64 0.76", "W -1.07 0.61 0.78", "W -0.64 -1.08 -0.80"], "nearest_slab_atoms_ang": ["H -0.52 -0.75 -3.01", "H 0.00 1.58 -3.00", "H 1.66 0.86 -3.01", "C -0.94 -1.72 -3.37", "H -0.31 -2.54 -3.02", "H -1.97 -1.83 -3.01", "C 1.04 1.70 -3.36", "H 1.45 2.64 -3.00", "H -2.21 0.91 -2.90", "H 1.96 -1.76 -2.89"]}, "reacted": {"shape": "three-dimensional", "distances_between_neighbours_ang": [2.26, 2.4, 2.41, 2.62, 2.89, 3.12], "each_atom's_nearest_in_the_slab_ang": ["C 2.24, H 2.37", "H 2.34, C 2.47, Si 2.49, Si 2.53, H 2.57, Si 2.58", "H 2.09, Si 2.53, Si 2.58, C 2.63, Si 2.64, Si 2.74, Si 2.88", "C 2.15, Si 2.46"], "heights_over_the_clean_slab's_highest_atom_but_H_ang": [1.51, -0.49, -0.9, 0.98], "slab_bonds_parted": {"C–Si": 2, "Si–Si": 1}, "largest_move_of_a_slab_atom_but_H_ang": 3.51, "atoms'_Hirshfeld_moments_muB": [-0.4, 0.1, -0.1, 0.6], "moment_of_the_cell_muB": 0.0, "highest_filled_and_lowest_empty_level_on_the_mesh_from_the_vacuum_eV": [-3.68, -3.18], "distance_to_its_periodic_image_ang": 8.9, "atoms_from_its_middle_ang": ["W 0.46 0.32 1.23", "W 1.26 -0.75 -0.76", "W -0.22 1.11 -1.18", "W -1.50 -0.68 0.71"], "nearest_slab_atoms_ang": ["H 0.62 2.44 0.19", "C -2.73 -0.95 2.45", "C 2.05 -1.23 1.53", "H 2.74 -1.69 0.79", "Si -1.03 -1.25 -1.64", "Si 3.39 -0.63 -2.12", "H 0.65 -3.12 0.02", "Si 1.54 0.54 -2.98", "H 2.74 -0.63 2.14", "C 1.40 3.03 -0.42", "Si 1.45 2.80 -2.32", "H -3.07 -2.00 2.44", "H -1.85 -3.31 0.10", "Si -2.33 0.44 -2.80", "H -4.09 0.12 0.21", "H -2.22 -0.79 3.40", "H -3.64 -0.33 2.46", "H 1.66 -2.06 2.13", "H -4.13 -1.65 0.14", "Si -2.45 2.71 -2.05", "H -1.79 3.03 0.40", "C -4.56 -0.74 -0.29", "C 1.23 -4.00 -0.31", "Si -0.56 3.84 -2.96", "H 2.35 2.76 0.04", "C -2.71 3.02 -0.18", "H 1.13 4.06 -0.21"]}}, "lone_adatom": {"in_r²SCAN+rVV10": {"each_atom's_nearest_in_the_slab_ang": ["H 2.79, H 2.85, H 2.93"], "heights_over_the_clean_slab's_highest_atom_but_H_ang": [2.78], "largest_move_of_a_slab_atom_but_H_ang": 0.02, "bader_charge_e": 0.05, "atoms'_Hirshfeld_moments_muB": [5.7], "moment_of_the_cell_muB": 6.0, "highest_filled_and_lowest_empty_level_on_the_mesh_from_the_vacuum_eV": [-4.2, -2.97]}}, "free_atom's_unpaired_electrons": {"r²SCAN+rVV10": 6.0}, "bulk_metal_cohesive_energy_eV": {"r²SCAN+rVV10": 8.35}, "clean_slab_in_r²SCAN+rVV10": {"band_edges_from_the_vacuum_on_a_3x3_mesh_through_Gamma_eV": [-3.96, -2.72]}, "other_runs": "Those of the lone adatom, the clean slab and the other references are in this pair's record of two atoms, and each smaller cluster's in its own.", "notes_on_the_results": {"doubts": ["With 1, 3 and 4 W a reacted structure lies lower in r²SCAN+rVV10, so the intact ones that the energies use are only metastable.", "The program questioned the state or energy of the heaped cluster in r²SCAN+rVV10 (reoriented_spins)."]}, "run_times": ["relaxations with a learned potential, and not DFT, 4 runs (103 atoms): 1 to 23 s each on one shared H100.", "search for a cluster's structures on the learned potential PET-MAD-S v1.6.0 (103 atoms): 720 s on 8 vCPUs (AMD EPYC).", "search for a cluster's structures on the learned potential PET-OMat-S v1.0.0 (103 atoms): 1,593 s on 8 vCPUs (AMD EPYC).", "r²SCAN+rVV10 points of a first look at a cluster, in the DFT code, 4 runs (103 atoms): 318 to 607 s each on 8 vCPUs (AMD EPYC).", "r²SCAN+rVV10 points of a first look at a cluster (first steps chosen on PET-MAD-S v1.6.0, corrected to them), in the DFT code, 7 runs (103 atoms): 267 to 613 s each on 8 vCPUs (AMD EPYC, Intel Xeon).", "r²SCAN+rVV10 points of a first look at a cluster (first steps chosen on PET-OMat-S v1.0.0, corrected to them), in the DFT code, 7 runs (103 atoms): 237 to 350 s each on 8 vCPUs (AMD EPYC).", "r²SCAN+rVV10 points that relax a cluster, in the DFT code, 4 runs (103 atoms): 60 to 559 s each on 8 vCPUs (AMD EPYC).", "r²SCAN+rVV10 points that relax a cluster (first steps chosen on PET-OMat-S v1.0.0, corrected to them), in the DFT code, 3 runs (103 atoms): 349 to 851 s each on 8 vCPUs (AMD EPYC).", "r²SCAN+rVV10 points that relax a cluster (first steps chosen on PET-MAD-S v1.6.0, corrected to them), in the DFT code, 2 runs (103 atoms): 248 to 284 s each on 8 vCPUs (AMD EPYC).", "r²SCAN+rVV10 points that relax a cluster, with the search for lower states (first steps chosen on PET-MAD-S v1.6.0, corrected to them), in the DFT code, 2 runs (103 atoms): 848 to 1,338 s each on 16 vCPUs (AMD EPYC).", "r²SCAN+rVV10 points that relax a cluster, with the search for lower states (first steps chosen on PET-OMat-S v1.0.0, corrected to them), in the DFT code, 2 runs (103 atoms): 830 to 1,535 s each on 16 vCPUs (AMD EPYC).", "r²SCAN+rVV10 points that relax a cluster, with the search for lower states, in the DFT code (103 atoms): 2,047 s on 16 vCPUs (AMD EPYC).", "PBEsol points that relax a cluster, with the search for lower states (first steps chosen on PET-MAD-S v1.6.0, corrected to them), in the DFT code (103 atoms): 378 s on 16 vCPUs (AMD EPYC).", "rev-vdW-DF2 points that relax a cluster, with the search for lower states (first steps chosen on PET-MAD-S v1.6.0, corrected to them), in the DFT code (103 atoms): 484 s on 16 vCPUs (AMD EPYC).", "HSE06+D3(BJ) single point of a cluster on its slab, with the search for lower states, in the DFT code (103 atoms): 75 s on one H200.", "r²SCAN+rVV10 single points of a cluster lifted off its slab, with the search for lower states, in the DFT code, 2 runs (4 atoms): 171 to 263 s each on 8 vCPUs (AMD EPYC).", "PBEsol points that relax a cluster, with the search for lower states, in the DFT code (103 atoms): 199 s on 16 vCPUs (AMD EPYC).", "rev-vdW-DF2 points that relax a cluster, with the search for lower states, in the DFT code (103 atoms): 298 s on 16 vCPUs (AMD EPYC).", "HSE06+D3(BJ) single point of a cluster on its slab, with the search for lower states, in the DFT code (103 atoms): 186 s on one H100."]}